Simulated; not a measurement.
{"material": "I-42d CuBS₂(103) on P6₃/mmc BaAgSb(0001)", "family": "junctions of semiconductors and insulators", "design": {"substrate": "BaAgSb", "film": "CuBS2", "fit": 1}, "method": "One abrupt interface between two stoichiometric slabs in vacuum, at 0 K, with the film strained to the substrate. Indices are on the axes of each space group's standard setting. Each crystal was relaxed beforehand in r²SCAN+rVV10 in VASP. The learned potential PET-MAD ranked its faces and endings, and with D3 chose the arrangement, and but for magnetic metals and some other magnets set the film's thinning and inner displacements and each slab's far face, which DFT holds as they are. r²SCAN+rVV10 in our DFT code (PAW, 480 eV, dipole correction) relaxed up to 6 Å on each side of the interface, and the same atoms of each slab alone, for up to three pairs of endings. The values are those of the pair with the highest work of separation less the cost of its two cuts, which is the potential's less what the bare slabs gain in DFT. Band edges are those of the unstrained bulk crystals in HSE06, plus any spin–orbit shift from r²SCAN in VASP, lined up by the atoms' potentials in each slab's middle, and followed to the interface along any field there.", "check_against_measurements": {"summary": "The valence offsets were compared with published measurements on 103 pairs, whatever face was measured, and the conduction offsets on 40, many of them derived from measured gaps. They were 0.91 and 0.93 eV off (root mean square). Half of the valence offsets were within 0.38 eV, but 19 missed by over 1 eV, and the worst by 3.9 eV. Sorted afterwards, those with a face that is said to be made neutral by a partly filled plane, or with a warning of a field, did no better than predicting no change, and those with a gap of over 6 eV were about 1.2 eV off. The work and the dipole are unchecked. About a fifth of the library was added after this comparison: most of its magnets, ordered alloys and semimetals, every crystal of over 24 atoms, and those with Pr, Nd or a noble gas.", "properties": {"valence offset": {"bar": "missed, with a mean error in a change of 0.92 eV, against a bar of 0.35 and 1.76 for predicting no change", "least_change_taken_as_resolved": "0.95 eV"}, "conduction offset": {"bar": "missed, with a mean error in a change of 0.70 eV, against a bar of 0.35 and 1.42 for predicting no change", "least_change_taken_as_resolved": "0.95 eV"}}}, "known_limit": "Our DFT code often warns that a k-mesh, which is shifted off Γ, lacks the crystal's symmetry. For 107 bulk crystals with that warning, the HSE06 gaps were within 0.1 eV of VASP's. Its effect on the slabs is untested.", "warnings": ["Nothing tests how far the two crystals would react in time, or whether this interface could be grown. Other faces, endings or oxygen contents can give very different values."], "caution": "Some of these results are doubtful; see the notes after them.", "substrate": {"formula": "BaAgSb", "space_group": "P6_3/mmc", "lattice_lengths_A": [4.844, 4.844, 9.208], "face": "(0001)", "cells_in_the_ending": 2, "outer_planes_before_relaxing": "Ba, Ag₂Sb₂ at 2.3 Å", "on_the_relaxed_bare_face": "each element's outermost atom lies at a depth of 0.0 Å for Ba, 1.7 Å for Sb and 1.8 Å for Ag", "hse06_gap_eV": 0.35, "r2scan_rvv10_gap_without_spin_orbit_coupling_eV": 0.26, "spin_orbit_coupling_included": true, "bare_ionisation_energy_eV": 1.09, "bare_electron_affinity_eV": 0.73}, "film": {"formula": "CuBS2", "space_group": "I-42d", "lattice_lengths_A": [4.974, 4.974, 9.012], "face": "(103)", "cells_in_the_ending": 1, "outer_planes_before_relaxing": "Cu, S at 0.3 Å, CuS at 0.7 Å, B at 1.3 Å", "on_the_relaxed_bare_face": "each element's outermost atom lies at a depth of 0.0 Å for S, 0.2 Å for Cu and 1.5 Å for B", "note": "The lattice lengths are the unstrained crystal's, and the bare levels the strained film's.", "hse06_gap_eV": 2.74, "r2scan_rvv10_gap_without_spin_orbit_coupling_eV": 1.91, "spin_orbit_coupling_included": true, "bare_ionisation_energy_eV": 6.01, "bare_electron_affinity_eV": 3.28}, "fit": "2 cells of CuBS₂(103) on 4 of BaAgSb(0001), with [010] along [2-1-10], in 81.3 Å² and 172 atoms; the film is strained by −2.6% and −3.7% in the plane and +2.5% along its normal", "values": {"valence_offset_eV": -2.09, "conduction_offset_eV": 0.3, "work_of_separation_J_per_m2": 1.26, "shortest_distance_across_A": 2.55, "interface_dipole_eV": 2.84, "alignment": "straddling (type I), with the lower conduction edge in BaAgSb and the higher valence edge in BaAgSb"}, "standard_errors": {}, "definitions": {"valence_offset_eV": "The film's valence edge less the substrate's.", "conduction_offset_eV": "The film's conduction edge less the substrate's.", "work_of_separation_J_per_m2": "The energy to part the interface into two relaxed slabs, with the film still strained.", "shortest_distance_across_A": "The shortest distance between an atom of the substrate and one of the film.", "interface_dipole_eV": "How far joining raises the film's levels against the substrate's, from where a common vacuum level puts them."}, "search": ["the learned potential PET-MAD, with D3's dispersion, relaxed 32 placings of 2 pairs of endings, and has a work of separation of 1.29 J/m² for this one", "BaAgSb(0001) is made neutral by a partly filled outer plane, and ends, before relaxing and in 2 cells of its face, in Ba, Ag₂Sb₂ at 2.3 Å", "CuBS₂ ends, before relaxing and in one cell of its face, in Cu, S at 0.3 Å, CuS at 0.7 Å, B at 1.3 Å"], "other_endings": ["in the same DFT with CuBS₂ ending in S, B at 0.5 Å, S at 0.8 Å, B at 1.1 Å, which ranks 0.57 J/m² behind: valence offset −2.20 eV, conduction offset +0.18 eV, dipole +3.59 eV and work of separation 0.69 J/m², with a bare ionisation energy of 6.87 eV for CuBS₂ and S–Ba nearest across (its joined cell's furthest atom, of B, moved 0.79 Å; less sure, for next to no gap in the joined cell)"], "bonding": "shortest distance across 2.55 Å (Cu–Ag, the film's atom first); contacts within 1.17 times their covalent radii and 0.7 Å of both atoms' shortest: Cu–Ag 4.9 per nm² at 2.55–3.03 Å, Cu–Sb 6.2 per nm² at 2.55–2.88 Å, S–Ba 12.3 per nm² at 3.10–3.55 Å, B–Ba 2.5 per nm² at 3.14–3.37 Å", "structure": {"cell_A": [[-2.422, 4.195, 0.0], [-14.532, -8.39, 0.0], [0.0, 0.0, 56.0]], "symbols": "Ba Ag Sb Ag Sb Ba Ba Ag Sb Ag Sb Ba Ba Ag Sb Ag Sb Ba Ba Ag Sb Ag Sb Ba Ba Ag Sb Ag Sb Ba Ba Ag Sb Ag Sb Ba Ba Ag Sb Ag Sb Ba Ba Ag Sb Ag Sb Ba Ba Ag Sb Ag Sb Ba Ba Ag Sb Ag Sb Ba S B S B S Cu S Cu S B S B S Cu S Cu S B S B S Cu S Cu S B S B S Cu S Cu S B S B S Cu S Cu S B S B S Cu S Cu S B S B S Cu S Cu S B S B S Cu S Cu S B S B S Cu S Cu S B S B S Cu S Cu S B S B S Cu S Cu S B S B S Cu S Cu S B S B S Cu S Cu S B S B S Cu S Cu", "substrate_atoms": 60, "positions_from_the_learned_potential_A": [[-0.12, -0.07, 7.12], [-2.47, 1.37, 9.19], [-2.41, -1.39, 9.15], [-4.78, -2.76, 8.95], [-7.26, -1.4, 8.91], [-14.51, -8.38, 11.37], [-4.87, -0.01, 11.32], [-4.84, 2.8, 13.66], [-2.42, 1.4, 13.66], [-7.27, -1.4, 13.66], [-4.84, -2.8, 13.66], [0.0, 0.0, 15.96], [-4.84, 0.0, 15.96], [-2.42, 1.4, 18.26], [-4.84, 2.8, 18.26], [-4.84, -2.8, 18.26], [-7.27, -1.4, 18.26], [0.0, 0.0, 20.56], [-4.84, 0.0, 20.56], [-4.84, 2.8, 22.87], [-2.42, 1.4, 22.87], [-7.27, -1.4, 22.87], [-4.84, -2.8, 22.87], [-14.53, -8.37, 25.21], [-4.93, 0.11, 25.19], [-2.58, 1.65, 27.53], [-2.54, -1.17, 27.24], [-4.99, -2.65, 27.44], [-7.33, -1.24, 27.37], [-5.23, 0.93, 29.92], [-7.38, -4.26, 7.12], [-9.73, -2.82, 9.19], [-9.68, -5.59, 9.15], [-12.05, -6.95, 8.95], [-14.53, -5.59, 8.91], [-7.24, -4.18, 11.37], [-12.14, -4.21, 11.32], [-12.11, -1.4, 13.66], [-9.69, -2.8, 13.66], [-14.53, -5.59, 13.66], [-12.11, -6.99, 13.66], [-7.27, -4.2, 15.96], [-12.11, -4.2, 15.96], [-9.69, -2.8, 18.26], [-12.11, -1.4, 18.26], [-12.11, -6.99, 18.26], [-14.53, -5.59, 18.26], [-7.27, -4.2, 20.56], [-12.11, -4.2, 20.56], [-12.11, -1.4, 22.87], [-9.69, -2.8, 22.87], [-14.53, -5.59, 22.87], [-12.11, -6.99, 22.87], [-9.66, 0.0, 25.19], [-12.04, -4.38, 25.27], [-9.46, -3.05, 27.39], [-11.93, -1.64, 27.4], [-14.38, -3.16, 27.59], [-14.4, -5.96, 27.81], [-11.58, -4.99, 30.0], [-15.91, -4.9, 48.88], [-2.07, 2.3, 47.81], [-3.88, 1.87, 48.09], [-10.77, -5.68, 47.0], [-12.61, -5.6, 47.07], [-13.52, -7.76, 47.1], [-1.12, 1.32, 46.5], [-1.65, -0.88, 46.34], [-12.32, -2.75, 46.03], [-13.07, -4.49, 45.56], [-14.91, -4.38, 45.25], [-15.74, -6.07, 44.87], [-3.03, 2.7, 44.43], [-10.06, -5.59, 44.29], [-12.18, -5.05, 43.91], [-12.73, -7.17, 43.57], [-14.93, -6.97, 43.39], [-1.02, -0.33, 42.93], [-11.36, -2.36, 42.6], [-12.25, -4.01, 42.27], [-14.06, -3.65, 41.78], [-15.0, -5.66, 41.63], [-2.58, 3.29, 41.28], [-3.15, 1.18, 40.93], [-11.41, -4.92, 40.78], [-12.0, -6.67, 40.29], [-13.87, -6.61, 39.97], [-0.22, 0.13, 39.64], [-2.03, 0.49, 39.15], [-11.45, -3.61, 38.99], [-13.56, -3.05, 38.64], [-14.13, -5.17, 38.3], [-16.34, -4.97, 38.14], [-2.39, 1.67, 37.66], [-10.32, -4.56, 37.33], [-11.2, -6.21, 37.0], [-13.01, -5.85, 36.51], [-13.95, -7.85, 36.35], [-1.53, 1.09, 35.96], [-2.07, -1.03, 35.63], [-12.8, -2.91, 35.52], [-13.43, -4.66, 35.1], [-15.29, -4.59, 34.67], [-1.56, 2.11, 34.26], [-3.41, 2.43, 33.83], [-10.54, -5.9, 33.62], [-12.63, -5.1, 33.42], [-12.89, -7.33, 32.9], [-15.22, -7.15, 32.72], [-1.23, -0.56, 32.34], [-11.78, -2.41, 31.88], [-13.13, -3.64, 32.35], [-14.36, -3.83, 30.99], [-15.29, -5.9, 30.35], [-2.95, 3.03, 30.68], [-0.94, 0.25, 28.99], [-7.43, -2.81, 48.88], [-8.12, -3.99, 47.81], [-9.94, -4.43, 48.09], [-4.71, 0.62, 47.0], [-6.56, 0.69, 47.07], [-7.47, -1.46, 47.1], [-9.59, -0.78, 46.5], [-10.12, -2.97, 46.34], [-3.84, -0.65, 46.03], [-4.59, -2.39, 45.56], [-6.44, -2.28, 45.25], [-7.26, -3.98, 44.87], [-9.09, -3.59, 44.43], [-4.01, 0.7, 44.29], [-6.13, 1.24, 43.91], [-6.67, -0.88, 43.57], [-8.87, -0.68, 43.39], [-9.49, -2.42, 42.93], [-2.89, -0.27, 42.6], [-3.77, -1.92, 42.27], [-5.58, -1.56, 41.78], [-6.52, -3.56, 41.63], [-8.64, -3.0, 41.28], [-9.2, -5.12, 40.93], [-5.36, 1.37, 40.78], [-5.94, -0.37, 40.29], [-7.81, -0.32, 39.97], [-8.7, -1.96, 39.64], [-10.51, -1.6, 39.15], [-2.97, -1.51, 38.99], [-5.09, -0.95, 38.64], [-5.66, -3.07, 38.3], [-7.86, -2.87, 38.14], [-8.45, -4.62, 37.66], [-4.26, 1.73, 37.33], [-5.15, 0.08, 37.0], [-6.96, 0.45, 36.51], [-7.9, -1.56, 36.35], [-10.01, -0.99, 35.99], [-10.58, -3.11, 35.67], [-4.3, -0.83, 35.5], [-4.92, -2.59, 35.09], [-6.78, -2.48, 34.66], [-7.65, -4.16, 34.33], [-9.51, -3.83, 33.86], [-4.38, 0.31, 33.53], [-6.5, 1.08, 33.43], [-6.73, -1.14, 32.81], [-9.17, -0.87, 32.85], [-9.86, -2.61, 32.39], [-3.18, -0.46, 31.83], [-4.48, -1.71, 32.28], [-5.71, -1.96, 30.92], [-7.12, -3.63, 31.19], [-9.17, -3.06, 30.68], [-10.2, -1.52, 29.33]], "relaxed_positions_A": [[-0.12, -0.07, 7.12], [-2.47, 1.37, 9.19], [-2.41, -1.39, 9.15], [-4.78, -2.76, 8.95], [-7.26, -1.4, 8.91], [-14.51, -8.38, 11.37], [-4.87, -0.01, 11.32], [-4.84, 2.8, 13.66], [-2.42, 1.4, 13.66], [-7.27, -1.4, 13.66], [-4.84, -2.8, 13.66], [0.0, 0.0, 15.96], [-4.84, 0.0, 15.96], [-2.42, 1.4, 18.26], [-4.84, 2.8, 18.26], [-4.84, -2.8, 18.26], [-7.27, -1.4, 18.26], [0.0, 0.0, 20.56], [-4.84, 0.0, 20.56], [-4.84, 2.8, 22.87], [-2.42, 1.4, 22.87], [-7.27, -1.4, 22.87], [-4.84, -2.8, 22.87], [-14.52, -8.42, 25.15], [-4.99, 0.15, 25.2], [-2.59, 1.77, 27.67], [-2.57, -1.05, 27.27], [-5.08, -2.47, 27.56], [-7.44, -1.07, 27.55], [-5.16, 0.88, 29.82], [-7.38, -4.26, 7.12], [-9.73, -2.82, 9.19], [-9.68, -5.59, 9.15], [-12.05, -6.95, 8.95], [-14.53, -5.59, 8.91], [-7.24, -4.18, 11.37], [-12.14, -4.21, 11.32], [-12.11, -1.4, 13.66], [-9.69, -2.8, 13.66], [-14.53, -5.59, 13.66], [-12.11, -6.99, 13.66], [-7.27, -4.2, 15.96], [-12.11, -4.2, 15.96], [-9.69, -2.8, 18.26], [-12.11, -1.4, 18.26], [-12.11, -6.99, 18.26], [-14.53, -5.59, 18.26], [-7.27, -4.2, 20.56], [-12.11, -4.2, 20.56], [-12.11, -1.4, 22.87], [-9.69, -2.8, 22.87], [-14.53, -5.59, 22.87], [-12.11, -6.99, 22.87], [-9.66, 0.0, 25.16], [-12.02, -4.38, 25.21], [-9.44, -3.23, 27.41], [-11.83, -1.76, 27.45], [-14.3, -3.19, 27.66], [-14.33, -5.97, 27.64], [-11.6, -4.82, 29.83], [-15.9, -4.89, 48.9], [-2.06, 2.31, 47.83], [-3.87, 1.88, 48.11], [-10.76, -5.66, 47.03], [-12.6, -5.59, 47.1], [-13.51, -7.74, 47.13], [-1.1, 1.33, 46.53], [-1.64, -0.86, 46.37], [-12.31, -2.74, 46.06], [-13.06, -4.48, 45.59], [-14.9, -4.37, 45.28], [-15.72, -6.06, 44.9], [-3.02, 2.71, 44.46], [-10.05, -5.58, 44.31], [-12.17, -5.04, 43.94], [-12.71, -7.15, 43.6], [-14.92, -6.96, 43.41], [-1.0, -0.31, 42.96], [-11.35, -2.35, 42.63], [-12.24, -4.0, 42.3], [-14.04, -3.64, 41.81], [-14.98, -5.65, 41.65], [-2.57, 3.3, 41.31], [-3.14, 1.19, 40.96], [-11.4, -4.9, 40.81], [-11.99, -6.65, 40.32], [-13.86, -6.6, 39.99], [-0.21, 0.15, 39.66], [-2.02, 0.51, 39.17], [-11.43, -3.6, 39.02], [-13.55, -3.04, 38.67], [-14.12, -5.15, 38.33], [-16.33, -4.95, 38.17], [-2.38, 1.69, 37.68], [-10.31, -4.55, 37.36], [-11.19, -6.19, 37.03], [-13.0, -5.83, 36.54], [-13.94, -7.84, 36.38], [-1.52, 1.09, 36.02], [-2.07, -1.02, 35.66], [-12.79, -2.89, 35.53], [-13.42, -4.66, 35.1], [-15.29, -4.58, 34.7], [-1.56, 2.1, 34.32], [-3.41, 2.42, 33.88], [-10.53, -5.88, 33.61], [-12.62, -5.1, 33.43], [-12.95, -7.35, 32.94], [-15.24, -7.14, 32.8], [-1.21, -0.55, 32.39], [-11.76, -2.42, 31.89], [-13.11, -3.65, 32.33], [-14.39, -3.76, 31.01], [-15.44, -5.62, 29.91], [-2.99, 3.06, 30.71], [-0.85, 0.24, 28.93], [-7.42, -2.79, 48.9], [-8.11, -3.98, 47.83], [-9.93, -4.41, 48.11], [-4.7, 0.63, 47.03], [-6.54, 0.7, 47.1], [-7.45, -1.45, 47.13], [-9.58, -0.76, 46.53], [-10.11, -2.96, 46.37], [-3.83, -0.64, 46.06], [-4.58, -2.38, 45.59], [-6.43, -2.27, 45.28], [-7.25, -3.96, 44.9], [-9.08, -3.58, 44.46], [-3.99, 0.72, 44.31], [-6.11, 1.25, 43.94], [-6.66, -0.86, 43.6], [-8.86, -0.66, 43.41], [-9.48, -2.41, 42.96], [-2.87, -0.25, 42.63], [-3.76, -1.9, 42.3], [-5.57, -1.54, 41.81], [-6.51, -3.55, 41.65], [-8.62, -2.99, 41.31], [-9.19, -5.1, 40.96], [-5.34, 1.39, 40.81], [-5.93, -0.36, 40.32], [-7.8, -0.3, 39.99], [-8.69, -1.95, 39.66], [-10.49, -1.59, 39.17], [-2.96, -1.5, 39.02], [-5.07, -0.94, 38.67], [-5.64, -3.06, 38.33], [-7.85, -2.86, 38.17], [-8.44, -4.61, 37.68], [-4.25, 1.75, 37.36], [-5.14, 0.1, 37.03], [-6.94, 0.46, 36.54], [-7.88, -1.55, 36.38], [-10.0, -0.99, 36.02], [-10.58, -3.1, 35.69], [-4.3, -0.82, 35.52], [-4.91, -2.59, 35.09], [-6.79, -2.48, 34.69], [-7.66, -4.15, 34.35], [-9.52, -3.83, 33.89], [-4.34, 0.35, 33.57], [-6.48, 1.06, 33.47], [-6.87, -1.14, 32.84], [-9.21, -0.87, 32.87], [-9.86, -2.62, 32.39], [-3.15, -0.47, 31.89], [-4.42, -1.75, 32.29], [-5.72, -1.92, 31.01], [-7.09, -3.67, 31.16], [-9.14, -3.03, 30.69], [-9.52, -1.36, 29.13]], "largest_force_eV_per_A": 0.029}, "notes_on_the_results": {"warnings": ["BaAgSb's bare levels, and so the dipole, are those of its partly filled plane, and may be far from a real surface's. So may the line-up, where the crystals hardly bond.", "In the slab of CuBS₂, the elements' potentials have shifted from the bulk's by amounts that differ by 0.37 eV, and their mean places its edges.", "The joined cell has next to no gap in r²SCAN, so the offsets depend on how the states there are filled.", "The joined cell has rearranged, moving an atom of Cu in CuBS₂ by 3.1 Å, and another search could end elsewhere.", "The crystals have begun to react or mix, and the values include that. These atoms have lost at least half of their shortest bonds to their own crystal, and are bonded to the other: 2 Cu of CuBS₂ (from S to Ag)."]}, "run_times": ["structure search with the learned potential PET-MAD and D3 (172 atoms): 435 s on 16 vCPUs (Intel Xeon).", "r²SCAN+rVV10 potentials and edges of a bulk crystal in our DFT code, 2 runs (6 to 8 atoms): 5 to 6 s each on 16 vCPUs (AMD EPYC).", "HSE06 band edges of a bulk crystal in our DFT code, 2 runs (6 to 8 atoms): 9 to 11 s each on 16 vCPUs (AMD EPYC).", "r²SCAN+rVV10 relaxation of a slab in our DFT code, 5 runs (60 to 172 atoms): 90 to 2,016 s each on 16 vCPUs (AMD EPYC, Intel Xeon).", "r²SCAN+rVV10 single point of a slab in our DFT code, 5 runs (60 to 172 atoms): 118 to 453 s each on 16 vCPUs (AMD EPYC, Intel Xeon)."]}